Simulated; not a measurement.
{"material": "Im-3m Ta(110) on I-42d ZnSnP₂(110)", "family": "metals on semiconductors and insulators", "design": {"substrate": "ZnSnP2", "film": "Ta", "fit": 1}, "method": "One abrupt interface between two stoichiometric slabs in vacuum, at 0 K, with the film strained to the substrate. Indices are on the axes of each space group's standard setting. Each crystal was relaxed beforehand in r²SCAN+rVV10 in VASP. The learned potential PET-MAD ranked its faces and endings, and with D3 chose the arrangement, and but for magnetic metals and some other magnets set the film's thinning and inner displacements and each slab's far face, which DFT holds as they are. r²SCAN+rVV10 in our DFT code (PAW, 480 eV, dipole correction) relaxed up to 6 Å on each side of the interface, and the same atoms of each slab alone, for up to three pairs of endings. The values are those of the pair with the highest work of separation less the cost of its two cuts, which is the potential's less what the bare slabs gain in DFT. Band edges are those of the unstrained bulk crystals in HSE06, plus any spin–orbit shift from r²SCAN in VASP, lined up by the atoms' potentials in each slab's middle, and followed to the interface along any field there.", "check_against_measurements": {"summary": "The barriers were compared with published measurements on 249 pairs, whatever face was measured and with a pair's two barriers related by its measured gap, and were 0.45 eV off for electrons and 0.53 for holes (root mean square), with the largest misses on wide gaps. Their differences between two substrates under one metal beat predicting none, though for electrons only narrowly without the gaps of over 5 eV, but those between two metals on one substrate didn't: they were 0.44 eV off against 0.38, though 70% of those measured at 0.2 eV or more had the right sign. The works were compared with those of 62 pairs, mostly from liquid drops on ceramics or glass and then raised by 28% (the median by which the solid metals' calculated surface energies exceed their liquids' measured surface tensions), and were 0.76 J/m² too high on average, most of all on nitrides, SiC and diamond, and their differences were worse than predicting none (1.04 against 0.54 J/m²). The dipole is unchecked. Where two metals' barriers were calculated to differ by 0.65 eV or more, the measured difference was typically a third of that, so a ranking of metals is the calculation's, and may not hold in real contacts. The 25 electron barriers that were calculated at 0.6 eV or less, with 1.5 eV or more for holes, were 0.5 eV too low on average. About a fifth of the library was added after this comparison: most of its magnets, ordered alloys and semimetals, every crystal of over 24 atoms, and those with Pr, Nd or a noble gas. Eleven electron barriers with those metals, seven of them Cr's, were then 0.77 eV off, or 0.43 without Cr on BN, which was 2.2 eV too low. Three more were stopped unfinished.", "properties": {"electron barrier": {"bar": "missed, with an error in a change of substrate of 0.63 eV, against a bar of 0.40 and 1.31 for predicting no change", "least_change_taken_as_resolved": "0.65 eV"}, "hole barrier": {"bar": "missed, with an error in a change of substrate of 0.80 eV, against a bar of 0.40 and 1.71 for predicting no change", "least_change_taken_as_resolved": "0.8 eV"}}, "failed": {"a barrier's change between two metals on one substrate": "an error of 0.44 eV, against a bar of 0.40 and 0.38 for predicting no change", "work of separation": "an error in a change of 1.04 J/m², against a bar of 0.45 and 0.54 for predicting no change"}}, "known_limit": "Against measurements of liquid metals on crystals with a gap, this method's works of separation did worse than predicting no change. They are those of ideal, clean faces, and can be many times the measured ones, above all on diamond, SiC and nitrides. Our DFT code often warns that a k-mesh, which is shifted off Γ, lacks the crystal's symmetry. For 107 bulk crystals with that warning, the HSE06 gaps were within 0.1 eV of VASP's. Its effect on the slabs is untested.", "warnings": ["Nothing tests how far the two crystals would react in time, or whether this interface could be grown. Other faces, endings or oxygen contents can give very different values."], "caution": "Some of these results are doubtful; see the notes after them.", "substrate": {"formula": "ZnSnP2", "space_group": "I-42d", "lattice_lengths_A": [5.631, 5.631, 11.285], "face": "(110)", "cells_in_the_ending": 1, "outer_planes_before_relaxing": "ZnSnP₂, ZnSnP₂ at 2.1 Å", "on_the_relaxed_bare_face": "each element's outermost atom lies at a depth of 0.0 Å for P, 0.6 Å for Sn and 0.7 Å for Zn", "hse06_gap_eV": 1.72, "r2scan_rvv10_gap_without_spin_orbit_coupling_eV": 1.29, "spin_orbit_coupling_included": true, "bare_ionisation_energy_eV": 5.61, "bare_electron_affinity_eV": 3.9}, "film": {"formula": "Ta", "space_group": "Im-3m", "lattice_lengths_A": [3.294, 3.294, 3.294], "face": "(110)", "cells_in_the_ending": 1, "outer_planes_before_relaxing": "Ta, Ta at 2.3 Å", "note": "The lattice lengths are the unstrained crystal's, and the bare levels the strained film's.", "bare_work_function_eV": 5.0}, "fit": "12 cells of Ta(110) on 2 of ZnSnP₂(110), with [1-12] along [1-10], in 89.9 Å² and 156 atoms; the film is strained by −1.1% and −1.3% in the plane and +1.4% along its normal", "values": {"electron_barrier_eV": 1.05, "hole_barrier_eV": 0.67, "work_of_separation_J_per_m2": 3.15, "shortest_distance_across_A": 2.41, "interface_dipole_eV": 0.06}, "standard_errors": {}, "definitions": {"electron_barrier_eV": "The substrate's conduction edge less the Fermi level.", "hole_barrier_eV": "The Fermi level less the substrate's valence edge.", "work_of_separation_J_per_m2": "The energy to part the interface into two relaxed slabs, with the film still strained.", "shortest_distance_across_A": "The shortest distance between an atom of the substrate and one of the film.", "interface_dipole_eV": "How far joining raises the film's levels against the substrate's, from where a common vacuum level puts them."}, "search": ["the learned potential PET-MAD, with D3's dispersion, relaxed 32 placings, and has a work of separation of 3.05 J/m² for this one", "ZnSnP₂ ends, before relaxing and in one cell of its face, in ZnSnP₂, ZnSnP₂ at 2.1 Å"], "other_endings": [], "bonding": "shortest distance across 2.41 Å (Ta–P, the film's atom first); contacts within 1.17 times their covalent radii and 0.7 Å of both atoms' shortest: Ta–P 16.7 per nm² at 2.41–3.20 Å, Ta–Zn 5.6 per nm² at 2.65–3.00 Å, Ta–Sn 6.7 per nm² at 2.76–3.23 Å", "structure": {"cell_A": [[4.591, 6.506, 0.0], [-9.221, 6.506, 0.0], [0.0, 0.0, 48.0]], "symbols": "P Zn Sn P P Zn Sn P P Zn Sn P P Zn Sn P P Zn Sn P P Zn Sn P P Zn Sn P P Zn Sn P P Zn Sn P P Zn Sn P P Zn Sn P P Zn Sn P P Zn Sn P P Zn Sn P P Zn Sn P P Zn Sn P P Zn Sn P P Zn Sn P P Zn Sn P P Zn Sn P P Zn Sn P P Zn Sn P P Zn Sn P P Zn Sn P Ta Ta Ta Ta Ta Ta Ta Ta Ta Ta Ta Ta Ta Ta Ta Ta Ta Ta Ta Ta Ta Ta Ta Ta Ta Ta Ta Ta Ta Ta Ta Ta Ta Ta Ta Ta Ta Ta Ta Ta Ta Ta Ta Ta Ta Ta Ta Ta Ta Ta Ta Ta Ta Ta Ta Ta Ta Ta Ta Ta", "substrate_atoms": 96, "positions_from_the_learned_potential_A": [[-3.33, 7.29, 7.21], [-0.83, 3.08, 7.8], [-5.51, 6.22, 7.77], [1.23, 3.89, 7.15], [-4.7, 10.49, 9.3], [2.24, 3.29, 9.24], [-9.19, 6.5, 9.36], [-6.86, 7.43, 9.47], [1.2, 4.12, 11.26], [-5.76, 6.5, 11.38], [-1.16, 3.24, 11.37], [-3.5, 7.24, 11.46], [-6.97, 7.25, 13.27], [0.0, 0.0, 13.36], [2.3, 3.25, 13.36], [-4.57, 10.64, 13.44], [-3.42, 7.39, 15.26], [-1.16, 3.25, 15.35], [-5.77, 6.51, 15.35], [1.09, 4.0, 15.43], [-4.68, 10.5, 17.25], [2.3, 3.25, 17.34], [0.0, 0.0, 17.34], [-6.87, 7.39, 17.43], [1.19, 4.14, 19.24], [-5.77, 6.51, 19.33], [-1.16, 3.25, 19.33], [-3.52, 7.25, 19.42], [-6.97, 7.25, 21.23], [0.0, 0.0, 21.32], [2.3, 3.25, 21.32], [-4.57, 10.64, 21.41], [-3.42, 7.39, 23.22], [-1.16, 3.25, 23.31], [-5.77, 6.51, 23.31], [1.09, 4.0, 23.4], [-4.67, 10.48, 25.31], [2.28, 3.24, 25.3], [-9.2, 6.5, 25.27], [-6.88, 7.39, 25.38], [0.86, 4.05, 27.01], [-5.77, 6.57, 27.27], [-1.57, 3.24, 27.42], [-3.5, 7.27, 27.26], [-6.54, 7.54, 29.42], [0.15, 0.61, 29.25], [1.71, 3.45, 29.21], [-3.56, 9.94, 29.86], [-1.02, 0.79, 7.21], [-3.14, 9.59, 7.8], [1.4, 6.22, 7.77], [-1.08, 10.4, 7.15], [-2.38, 3.98, 9.3], [-0.07, 9.8, 9.24], [-2.28, 6.5, 9.36], [0.04, 7.43, 9.47], [-5.71, 4.12, 11.26], [1.15, 6.5, 11.38], [-3.48, 9.75, 11.37], [3.4, 7.24, 11.46], [-0.06, 7.25, 13.27], [-2.31, 6.51, 13.36], [-4.61, 3.25, 13.36], [-2.26, 4.14, 13.44], [-1.1, 0.88, 15.26], [-3.47, 9.76, 15.35], [1.14, 6.51, 15.35], [-1.22, 10.5, 15.43], [-2.36, 4.0, 17.25], [-4.61, 3.25, 17.34], [-2.31, 6.51, 17.34], [0.04, 7.39, 17.43], [-5.71, 4.14, 19.24], [1.14, 6.51, 19.33], [-3.47, 9.76, 19.33], [3.39, 7.25, 19.42], [-0.06, 7.25, 21.23], [-2.31, 6.51, 21.32], [-4.61, 3.25, 21.32], [-2.26, 4.14, 21.41], [-1.1, 0.88, 23.22], [-3.47, 9.76, 23.31], [1.14, 6.51, 23.31], [-1.22, 10.5, 23.4], [-2.4, 3.97, 25.14], [-4.62, 3.27, 25.26], [-2.27, 6.46, 25.25], [0.07, 7.4, 25.46], [-5.6, 4.21, 27.17], [1.16, 6.38, 27.35], [-3.31, 9.77, 27.35], [3.42, 7.19, 27.34], [1.15, 6.72, 29.76], [-3.18, 6.43, 29.36], [-4.0, 3.62, 29.07], [-1.23, 4.92, 29.81], [-5.79, 9.87, 40.85], [3.43, 4.99, 38.61], [-5.79, 9.87, 36.22], [3.42, 4.98, 33.82], [-5.71, 9.84, 31.41], [1.13, 4.99, 40.85], [1.12, 6.62, 38.61], [1.12, 4.99, 36.22], [1.12, 6.62, 33.84], [1.11, 4.95, 31.51], [3.43, 6.61, 40.85], [-1.17, 1.74, 38.61], [3.42, 6.62, 36.22], [-1.18, 1.72, 33.88], [3.28, 6.68, 31.54], [1.13, 1.73, 40.85], [1.13, 3.36, 38.61], [1.13, 1.74, 36.22], [1.13, 3.35, 33.86], [1.13, 1.64, 31.54], [-1.18, 6.61, 40.85], [-1.19, 8.24, 38.61], [-1.18, 6.62, 36.22], [-1.19, 8.27, 33.84], [-1.11, 6.66, 31.53], [1.12, 8.24, 40.85], [-3.48, 3.36, 38.61], [1.12, 8.24, 36.22], [-3.47, 3.38, 33.89], [1.05, 8.37, 31.5], [-1.17, 3.36, 40.85], [-1.18, 4.99, 38.61], [-1.18, 3.36, 36.22], [-1.17, 5.0, 33.85], [-1.12, 3.27, 31.57], [-3.48, 8.24, 40.85], [-3.49, 9.87, 38.61], [-3.49, 8.24, 36.22], [-3.5, 9.88, 33.82], [-3.45, 8.18, 31.57], [-1.18, 9.87, 40.85], [-5.78, 4.99, 38.61], [-1.19, 9.87, 36.22], [-5.79, 4.97, 33.86], [-1.3, 9.98, 31.47], [-3.48, 4.99, 40.85], [-3.48, 6.62, 38.61], [-3.48, 4.99, 36.22], [-3.48, 6.61, 33.88], [-3.4, 4.96, 31.54], [-3.49, 11.49, 40.85], [-8.09, 6.62, 38.61], [-3.49, 11.5, 36.22], [-8.09, 6.62, 33.89], [-3.57, 11.66, 31.54], [-5.78, 6.61, 40.85], [-5.79, 8.24, 38.61], [-5.79, 6.62, 36.22], [-5.79, 8.25, 33.82], [-5.71, 6.55, 31.52]], "relaxed_positions_A": [[-3.33, 7.29, 7.21], [-0.83, 3.08, 7.8], [-5.51, 6.22, 7.77], [1.23, 3.89, 7.15], [-4.7, 10.49, 9.3], [2.24, 3.29, 9.24], [-9.19, 6.5, 9.36], [-6.86, 7.43, 9.47], [1.2, 4.12, 11.26], [-5.76, 6.5, 11.38], [-1.16, 3.24, 11.37], [-3.5, 7.24, 11.46], [-6.97, 7.25, 13.27], [0.0, 0.0, 13.36], [2.3, 3.25, 13.36], [-4.57, 10.64, 13.44], [-3.42, 7.39, 15.26], [-1.16, 3.25, 15.35], [-5.77, 6.51, 15.35], [1.09, 4.0, 15.43], [-4.68, 10.5, 17.25], [2.3, 3.25, 17.34], [0.0, 0.0, 17.34], [-6.87, 7.39, 17.43], [1.19, 4.14, 19.24], [-5.77, 6.51, 19.33], [-1.16, 3.25, 19.33], [-3.52, 7.25, 19.42], [-6.97, 7.25, 21.23], [0.0, 0.0, 21.32], [2.3, 3.25, 21.32], [-4.57, 10.64, 21.41], [-3.42, 7.39, 23.22], [-1.16, 3.25, 23.31], [-5.77, 6.51, 23.31], [1.09, 4.0, 23.4], [-4.67, 10.48, 25.29], [2.29, 3.25, 25.28], [-9.21, 6.5, 25.28], [-6.89, 7.41, 25.37], [0.93, 4.04, 27.02], [-5.81, 6.55, 27.26], [-1.51, 3.25, 27.46], [-3.54, 7.25, 27.27], [-6.64, 7.52, 29.44], [0.13, 0.6, 29.25], [2.1, 3.55, 29.1], [-3.55, 9.91, 29.88], [-1.02, 0.79, 7.21], [-3.14, 9.59, 7.8], [1.4, 6.22, 7.77], [-1.08, 10.4, 7.15], [-2.38, 3.98, 9.3], [-0.07, 9.8, 9.24], [-2.28, 6.5, 9.36], [0.04, 7.43, 9.47], [-5.71, 4.12, 11.26], [1.15, 6.5, 11.38], [-3.48, 9.75, 11.37], [3.4, 7.24, 11.46], [-0.06, 7.25, 13.27], [-2.31, 6.51, 13.36], [-4.61, 3.25, 13.36], [-2.26, 4.14, 13.44], [-1.1, 0.88, 15.26], [-3.47, 9.76, 15.35], [1.14, 6.51, 15.35], [-1.22, 10.5, 15.43], [-2.36, 4.0, 17.25], [-4.61, 3.25, 17.34], [-2.31, 6.51, 17.34], [0.04, 7.39, 17.43], [-5.71, 4.14, 19.24], [1.14, 6.51, 19.33], [-3.47, 9.76, 19.33], [3.39, 7.25, 19.42], [-0.06, 7.25, 21.23], [-2.31, 6.51, 21.32], [-4.61, 3.25, 21.32], [-2.26, 4.14, 21.41], [-1.1, 0.88, 23.22], [-3.47, 9.76, 23.31], [1.14, 6.51, 23.31], [-1.22, 10.5, 23.4], [-2.37, 3.96, 25.17], [-4.61, 3.28, 25.26], [-2.27, 6.46, 25.26], [0.07, 7.41, 25.46], [-5.63, 4.2, 27.17], [1.16, 6.37, 27.34], [-3.33, 9.74, 27.34], [3.42, 7.19, 27.37], [1.03, 6.64, 29.77], [-3.17, 6.45, 29.37], [-4.04, 3.58, 29.07], [-1.28, 4.87, 29.82], [-5.76, 9.83, 40.85], [3.45, 4.95, 38.61], [-5.77, 9.83, 36.22], [3.45, 4.94, 33.87], [-5.7, 9.81, 31.46], [1.15, 4.95, 40.85], [1.15, 6.58, 38.61], [1.15, 4.95, 36.22], [1.13, 6.57, 33.88], [1.1, 4.83, 31.49], [3.45, 6.58, 40.85], [-1.15, 1.7, 38.61], [3.45, 6.58, 36.22], [-1.16, 1.69, 33.91], [3.27, 6.61, 31.52], [1.16, 1.7, 40.85], [1.15, 3.33, 38.61], [1.15, 1.7, 36.22], [1.13, 3.32, 33.88], [1.13, 1.63, 31.51], [-1.15, 6.58, 40.85], [-1.16, 8.21, 38.61], [-1.16, 6.58, 36.22], [-1.18, 8.23, 33.89], [-1.14, 6.66, 31.56], [1.15, 8.2, 40.85], [-3.45, 3.33, 38.61], [1.14, 8.21, 36.22], [-3.46, 3.33, 33.89], [1.04, 8.32, 31.51], [-1.15, 3.33, 40.85], [-1.15, 4.95, 38.61], [-1.15, 3.33, 36.22], [-1.17, 4.95, 33.9], [-1.14, 3.2, 31.58], [-3.46, 8.2, 40.85], [-3.46, 9.83, 38.61], [-3.46, 8.21, 36.22], [-3.48, 9.85, 33.9], [-3.45, 8.12, 31.57], [-1.16, 9.83, 40.85], [-5.76, 4.95, 38.61], [-1.16, 9.83, 36.22], [-5.76, 4.96, 33.88], [-1.29, 9.93, 31.48], [-3.45, 4.95, 40.85], [-3.46, 6.58, 38.61], [-3.46, 4.95, 36.22], [-3.47, 6.58, 33.9], [-3.39, 4.93, 31.53], [-3.46, 11.46, 40.85], [-8.06, 6.58, 38.61], [-3.47, 11.46, 36.22], [-8.06, 6.59, 33.91], [-3.55, 11.65, 31.55], [-5.76, 6.58, 40.85], [-5.76, 8.21, 38.61], [-5.76, 6.58, 36.22], [-5.77, 8.21, 33.88], [-5.67, 6.54, 31.52]], "largest_force_eV_per_A": 0.061}, "notes_on_the_results": {"warnings": ["The joined cell has rearranged, moving an atom of P in ZnSnP₂ by 1.4 Å, and another search could end elsewhere.", "The crystals have begun to react or mix, and the values include that. These atoms have lost at least half of their shortest bonds to their own crystal, and are bonded to the other: 1 P of ZnSnP₂ (from Sn to Ta) and 1 P of ZnSnP₂ (from Zn to Ta)."]}, "run_times": ["structure search with the learned potential PET-MAD and D3 (156 atoms): 245 s on 16 vCPUs (AMD EPYC).", "r²SCAN+rVV10 potentials and edges of a bulk crystal in our DFT code (8 atoms): 7 s on 16 vCPUs (AMD EPYC).", "HSE06 band edges of a bulk crystal in our DFT code (8 atoms): 9 s on 16 vCPUs (AMD EPYC).", "r²SCAN+rVV10 relaxation of a slab in our DFT code, 3 runs (60 to 156 atoms): 71 to 1,024 s each on 16 vCPUs (AMD EPYC, Intel Xeon).", "r²SCAN+rVV10 single point of a slab in our DFT code (156 atoms): 312 s on 60 vCPUs (Intel Xeon).", "r²SCAN+rVV10 single point of a slab in our DFT code, 2 runs (60 to 96 atoms): 64 to 97 s each on 16 vCPUs (AMD EPYC)."]}